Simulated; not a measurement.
{"title": "Ordered monolayers of R–PO(OH)₂ (R = 12,12,12-trifluorododecyl) on bare monoclinic ZrO₂(-111)", "method": "Plane-wave PAW DFT in VASP 6.6.1, at 0 K with no vibrations. rev-vdW-DF2 relaxed the structures, and r²SCAN+rVV10, optB88-vdW and BEEF-vdW are single points on those. The three vdW-DFs use VASP's recommended PAW datasets at 500 eV, and r²SCAN+rVV10 harder ones at 600 eV. The single points have real-space projectors, a dipole correction and on a metal a finer mesh of k-points than the relaxations. Smearing is Gaussian, of 0.15 eV on a metal and otherwise 0.03, and energies are extrapolated to none. At each density, rigid molecules with extended chains were packed from random starts, the learned potential PET-MAD-S with D3 relaxed and varied the best of those, and DFT relaxed the lowest few. The free molecule is the lowest of up to four conformers, with its chain extended. A second search on the potential began from the lowest arrangements of the heads and their protons that it had found with ethyl tails.", "known_errors": "This kind of calculation missed our marks against measured monolayers, each of which was compared at its measured density, or else at the one with the lowest energy per molecule. For 33 layers the change of work function was off by 0.5 to 0.6 eV (69 to 87%, by the functional), mostly too negative, which is about as poor as guessing one value. Only 8 of those were measured from a clean face, and there rev-vdW-DF2 was off by 0.4 eV (56%). The tilts of 22 were off by 23° (109%), mostly too large. The thicknesses of 13 were off by 18%, and the densities of 18 by 19%, both mostly too small. The energies are unchecked. A second, harder search of 55 random layers found a packing over 0.1 eV lower for 3 of them, by up to 0.3 eV (16%). It moved their changes of work function, which depend strongly on the packing, by about 0.14 eV (12%) on average, and by up to 1.6 eV. Finer k-points moved 16 layers' energies by at most 0.02 eV (0.3% on average). The layer is a perfect crystal with at most three molecules in its cell, on a flat face. So small a cell can space the heads unevenly, which overstates a layer's crowding. A real layer has disordered chains, domains and pinholes, and may rebuild the face, as thiolates do on Cu, Ag and Au by binding adatoms. The search started from the stated form of the head, with acidic protons free to move, so another form may be lower. No barrier to forming the layer, or to its falling apart, was calculated. The energies leave out the entropy that a gas loses on binding, and any solvent, so they don't by themselves say which density forms. ", "face": {"name": "bare monoclinic ZrO₂(-111)", "made": "The slab was cut from the bulk crystal, with 3 trilayers, of which the lowest is held. Its back is bare and relaxed. It keeps the lattice constants of r²SCAN+rVV10, and was relaxed again in each layer's own cell."}, "molecule": {"formula": "C₁₂H₂₄F₃O₃P", "smiles": "OP(=O)(O)CCCCCCCCCCCC(F)(F)F", "R": "12,12,12-trifluorododecyl"}, "equation": "R–PO(OH)₂ → RPO₃H* + H*", "notation": "* marks what is on the face, and a negative energy is downhill from the clean face and the gas. The H* is on one of the face's anions. A tilt is from the face's normal, and the thickness runs from the clean face's highest atom to each molecule's highest, both other than H, and is averaged over the cell's molecules. The change of work function is that of the vacuum level over the face, against that under the slab. It leaves out band bending.", "layers": [{"molecules_per_nm²": 4.51, "area_per_molecule_Å²": 22.2, "molecules_in_the_cell": 2, "k_points": "3×3", "energy_of_the_equation_per_molecule_eV": {"rev-vdW-DF2": -3.32, "r²SCAN+rVV10": -3.65, "optB88-vdW": -3.88, "BEEF-vdW": -2.43}, "energy_per_area_in_rev-vdW-DF2_eV_per_nm²": -15.0, "change_of_work_function_eV": {"rev-vdW-DF2": 0.78, "r²SCAN+rVV10": 0.87, "optB88-vdW": 0.8, "BEEF-vdW": 0.92}, "tilt_of_each_tail_degrees": [36, 34], "thickness_Å": 16.1, "gauche_bonds_within_the_cell's_tails": 0, "each_molecule's_bonds_to_the_face_Å": ["O–Zr 2.17", "O–Zr 2.18, O–Zr 2.20"], "packings_relaxed_with_the_potential": 480, "DFT's_other_packings_above_it_eV_per_molecule": [0.0, 0.17], "doubts": ["Some of these results are doubtful; see the notes after them."], "notes_on_the_results": {"doubts": ["A proton has passed between the cell's heads, which hold 0 and 2 acidic H, so the equation gives only their average form."]}}, {"molecules_per_nm²": 2.25, "area_per_molecule_Å²": 44.3, "molecules_in_the_cell": 1, "k_points": "3×3", "energy_of_the_equation_per_molecule_eV": {"rev-vdW-DF2": -4.19, "r²SCAN+rVV10": -4.63, "optB88-vdW": -4.68, "BEEF-vdW": -3.55}, "energy_per_area_in_rev-vdW-DF2_eV_per_nm²": -9.5, "change_of_work_function_eV": {"rev-vdW-DF2": -0.02, "r²SCAN+rVV10": 0.05, "optB88-vdW": 0.0, "BEEF-vdW": 0.1}, "tilt_of_each_tail_degrees": [67], "thickness_Å": 10.4, "gauche_bonds_within_the_cell's_tails": 0, "each_molecule's_bonds_to_the_face_Å": ["O–Zr 2.14, O–Zr 2.16, O–Zr 2.26"], "packings_relaxed_with_the_potential": 236, "DFT's_other_packings_above_it_eV_per_molecule": [0.02, 0.11], "notes_on_the_results": {"doubts": ["Protons moved as it relaxed. In each cell the molecules have given 2 to the face, where by the equation they give 1. The values are of the relaxed structure."]}}], "between_the_densities": {"molecules_per_nm²_with_the_lowest_energy_per_molecule": {"rev-vdW-DF2": 2.25, "r²SCAN+rVV10": 2.25, "optB88-vdW": 2.25, "BEEF-vdW": 2.25}, "one_density_is_within_0.05_eV_of_the_lowest_in_every_method": true, "energy_of_each_added_molecule_eV": {"from 2.25 to 4.51 per nm²": {"rev-vdW-DF2": -2.4, "r²SCAN+rVV10": -2.7, "optB88-vdW": -3.1, "BEEF-vdW": -1.3}}, "note": "An added molecule's energy is a small difference between two layers, which magnifies their errors several times."}, "structure_of_one_layer": {"molecules_per_nm²": 4.51, "cell_Å": [[6.32, 3.705, 0.0], [-5.65, 3.705, 0.0], [0.0, 0.0, 48.0]], "atoms_Å": ["O -3.97 3.23 1.00 held", "O 5.03 4.15 1.45 held", "O -1.21 4.24 1.54 held", "Zr -2.44 2.35 1.90 held", "O 2.58 4.36 1.93 held", "Zr 3.83 2.60 2.15 held", "Zr 0.66 3.83 2.43 held", "O 1.80 2.03 2.14 held", "Zr 0.59 0.35 2.43 held", "O 0.23 5.85 2.95 held", "O -0.56 2.26 3.15 held", "O -3.38 3.10 3.50 held", "O 3.76 2.95 4.15", "O 1.04 3.91 4.53", "O 0.24 0.29 4.75", "Zr -0.12 5.78 5.09", "O -1.40 4.16 5.26", "Zr -0.27 2.30 5.29", "Zr -3.36 3.54 5.51", "O -2.23 1.72 5.56", "Zr 2.82 3.84 5.79", "O 1.80 1.87 6.05", "O 1.66 5.68 6.34", "O 4.54 2.96 6.68", "O -0.28 2.64 7.36", "O -3.04 3.66 7.73", "O 2.43 3.70 7.93", "Zr 1.43 1.74 8.17", "O 0.21 0.13 8.56", "Zr 1.98 5.71 8.56", "Zr 4.53 3.33 8.75", "O -0.01 5.11 8.68", "Zr -1.25 3.50 9.01", "O -2.31 1.60 9.17", "O -2.49 5.42 9.51", "O 0.50 2.60 9.85", "O -1.64 3.67 11.14", "P -1.74 3.02 12.52", "O -2.63 1.72 12.45", "O -0.37 2.62 13.14", "C -2.48 4.22 13.61", "C -2.66 3.85 15.09", "C -3.45 4.98 15.76", "C -3.56 4.92 17.27", "C -4.31 6.14 17.81", "C -4.40 6.22 19.33", "C -5.14 7.47 19.81", "C -5.21 7.56 21.33", "C -5.95 8.81 21.83", "C -6.00 8.88 23.36", "C -6.73 10.13 23.85", "C -6.81 10.23 25.35", "F -7.45 11.37 25.75", "F -7.47 9.18 25.92", "F -5.57 10.25 25.95", "H 0.08 1.81 12.60", "H -3.46 4.44 13.15", "H -1.89 5.14 13.52", "H -3.19 2.89 15.20", "H -1.68 3.72 15.58", "H -2.99 5.94 15.47", "H -4.47 5.01 15.32", "H -2.54 4.88 17.72", "H -4.07 3.99 17.59", "H -5.32 6.16 17.37", "H -3.81 7.05 17.43", "H -4.91 5.31 19.71", "H -3.38 6.20 19.76", "H -6.16 7.48 19.38", "H -4.64 8.37 19.40", "H -4.19 7.55 21.75", "H -5.71 6.66 21.73", "H -6.97 8.82 21.42", "H -5.45 9.71 21.43", "H -6.49 7.98 23.76", "H -4.97 8.86 23.77", "H -7.76 10.15 23.47", "H -6.24 11.04 23.49", "O 0.63 0.80 11.75", "P 0.06 -0.63 11.56", "O -1.32 -0.62 10.87", "O 1.10 -1.48 10.74", "C -0.06 -1.36 13.22", "C -0.87 -0.47 14.18", "C -0.84 -0.82 15.67", "C -1.56 0.29 16.45", "C -1.58 0.19 17.98", "C -2.31 1.40 18.58", "C -2.38 1.45 20.11", "C -3.12 2.70 20.60", "C -3.21 2.82 22.13", "C -3.96 4.08 22.59", "C -4.04 4.16 24.11", "C -4.75 5.38 24.64", "F -4.84 5.40 25.99", "F -4.12 6.55 24.27", "F -6.04 5.51 24.16", "H 2.33 -1.93 11.71", "H 0.97 -1.46 13.59", "H -0.45 -2.38 13.14", "H -0.49 0.56 14.10", "H -1.92 -0.40 13.84", "H -1.31 -1.81 15.87", "H 0.21 -0.91 16.02", "H -2.60 0.36 16.09", "H -1.09 1.25 16.17", "H -0.55 0.14 18.37", "H -2.08 -0.75 18.30", "H -1.82 2.32 18.22", "H -3.34 1.44 18.17", "H -1.36 1.44 20.54", "H -2.89 0.55 20.50", "H -4.14 2.72 20.17", "H -2.62 3.60 20.20", "H -2.20 2.82 22.56", "H -3.72 1.93 22.54", "H -3.45 4.98 22.19", "H -4.97 4.09 22.15", "H -3.04 4.16 24.56", "H -4.56 3.29 24.52", "H -2.49 5.43 10.49", "H 0.50 1.94 10.60"]}, "run_times": ["rev-vdW-DF2 relaxation of a molecule in VASP, with the learned potential PET-MAD-S choosing the steps, 4 runs (43 atoms): 434 to 1,027 s each on 32 vCPUs (AMD EPYC).", "single points of a molecule in VASP, in rev-vdW-DF2, optB88-vdW, BEEF-vdW (43 atoms): 532 s on 32 vCPUs (AMD EPYC).", "single points of a molecule in VASP, in r²SCAN+rVV10 (43 atoms): 418 s on 32 vCPUs (AMD EPYC).", "search over packings with the learned potential PET-MAD-S and D3, 10 runs (62 to 122 atoms): 543 to 1,609 s each on 32 vCPUs (AMD EPYC, Intel Xeon).", "rev-vdW-DF2 relaxation in VASP, with the learned potential PET-MAD-S choosing the steps, 6 runs (79 to 122 atoms): 641 to 1,207 s each on 32 vCPUs (AMD EPYC, Intel Xeon).", "rev-vdW-DF2 relaxation in VASP, with the learned potential PET-MAD-S choosing the steps, 3 runs (36 atoms): 989 to 1,030 s each on 16 vCPUs (AMD EPYC).", "single points in VASP, in rev-vdW-DF2, optB88-vdW, BEEF-vdW, 2 runs (79 to 122 atoms): 678 to 1,075 s each on 32 vCPUs (AMD EPYC).", "single points in VASP, in r²SCAN+rVV10, 3 runs (36 to 122 atoms): 647 to 1,644 s each on 32 vCPUs (AMD EPYC, Intel Xeon).", "single points in VASP, in rev-vdW-DF2, with spin, 2 runs (79 to 122 atoms): 623 to 1,590 s each on 32 vCPUs (AMD EPYC, Intel Xeon).", "single points in VASP, in rev-vdW-DF2, optB88-vdW, BEEF-vdW (36 atoms): 792 s on 16 vCPUs (AMD EPYC).", "search over packings with the learned potential PET-MAD-S and D3, 10 runs (49 to 79 atoms): 247 to 511 s each on 16 vCPUs (AMD EPYC)."]}